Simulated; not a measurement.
{"property": "ideal tensile strength", "host": "ZrN", "host_structure": "rock-salt", "load": "tension along [2 2 1]", "series": ["Ideal strengths of rock-salt ZrN", "The ideal strength of rock-salt crystals in tension along [2 2 1]"], "definition": "The crystal is stretched along [2 2 1], which is z, with its atoms and the other five stresses relaxed. The x axis is along [1 -1 0]. The ideal strength is the first peak of the true stress against the engineering strain, along a path that keeps the cell's periodicity and the symmetry that the load leaves. It is an upper bound for a crystal with no defects, and real ones usually fail far below it.", "method": "r²SCAN, PBEsol and RPBE each relaxed the crystal and followed its own path, in VASP 6.6.1 (a patched build), in a cell of 2 atoms with 5,832 k-points and Methfessel–Paxton smearing of 0.2 eV. All values are from plane waves to 600 eV and the PAW datasets Zr_sv_GW and N_GW_new. Stresses were corrected for the basis's Pulay stress. An optimiser of ours relaxed whatever the load's symmetry leaves free, until what was left should change the stress by about 1% or 0.02 GPa, though a point, even the peak, can be some 6% high where the crystal is about to give way. The highest point was then nudged, within that symmetry, and relaxed again more tightly. A fall of under 2% or 0.12 GPa isn't counted as a peak. The peak is the highest calculated point, so its strain can be off by half a step, and its stress can be about 2% low. The runs had no spin, and at the highest stress a start from parallel moments found no lower state. r²SCAN's path was tested near its highest stress, and further back if it was unstable there. The test took the phonons by finite displacements (Phonopy), at the 16 wavevectors of a supercell of 32 atoms with 168 k-points, and long waves in every direction from the elastic constants under that stress. It misses instabilities at other wavevectors, and any that has healed by that strain. Wavevectors are in the conventional cell's reciprocal vectors. There is no spin–orbit coupling, zero-point motion or temperature.", "known_errors": "On the cases calculated so far, the main method missed its check against published measurements, most of them taken from abstracts or at second hand: the limit in tension should be at least the strength of the best whiskers, nanowires and sheets, and was 2.4 times that at the median of 31 axes. But it was over 10% below in 5, mostly fcc metals along [1 1 0], whose measurements are themselves doubtful. Over all, the order was right in 84% of the pairs whose measurements differ by over 30%. In a sample of cases, a finer k-mesh with less smearing moved most peaks by under 1%, but several metals' by up to 7%. Where a curve pauses, the mesh can also decide whether that pause counts as the first peak, and so change the value severalfold. Single points in a second code, our DFT code, on the same structures gave most peak stresses within 2%, and all over 1 GPa within 6%. A metal's first slope is less certain than its peak. ", "peak_stress_GPa": {"r2SCAN": 49.5, "PBEsol": 52.8, "RPBE": 43.6}, "agreement": "The methods span 9.2 GPa, or 19% of their mean size.", "strain_at_the_peak_percent": {"r2SCAN": 30.0, "PBEsol": 32.5, "RPBE": 30.0}, "how_the_path_ends": {"r2SCAN, PBEsol and RPBE": "The stress passes through a smooth peak."}, "earlier_instability": "In r²SCAN no tested phonon or long wave is clearly unstable at a strain of 22.5%, where the stress is 97% of its highest.", "peak_stress_over_modulus_under_this_load_r2SCAN": 0.146, "unstrained_crystal": {"space_group": "Fm-3m (225)", "conventional_cell_to_which_the_indices_refer": {"r2SCAN": {"a_ang": 4.586}, "PBEsol": {"a_ang": 4.553}, "RPBE": {"a_ang": 4.619}}, "modulus_under_this_load_from_the_elastic_constants_r2SCAN_GPa": 340, "the_same_from_a_parabola_through_the_path's_first_three_points_r2SCAN_GPa": 341, "structure_r2SCAN": {"cell_ang": [[-1.621, -1.621, 2.293], [1.621, -1.621, 2.293], [0.0, 1.081, 3.057]], "atoms_ang": ["Zr 0.000 0.000 0.000", "N 0.000 -1.081 3.822"]}}, "path_r2SCAN": {"columns": ["strain_percent", "stress_GPa", "energy_meV_per_atom", "volume_change_percent", "strain_along_x_percent", "strain_along_y_percent", "the_Zr–N_bond_that_stretches_most_ang"], "rows": ["0.0 | 0.0 | 0.0 | 0.0 | 0.0 | 0.0 | 2.293", "1.0 | 3.39 | 1.3 | 0.4 | -0.4 | -0.2 | 2.299", "2.5 | 8.39 | 7.8 | 1.1 | -0.9 | -0.5 | 2.307", "5.0 | 16.4 | 30.7 | 2.3 | -1.7 | -0.9 | 2.324", "7.5 | 23.8 | 67.2 | 3.5 | -2.4 | -1.4 | 2.343", "10.0 | 30.6 | 116.3 | 4.8 | -2.9 | -1.9 | 2.365", "12.5 | 36.6 | 176.4 | 6.2 | -3.3 | -2.4 | 2.39", "15.0 | 41.3 | 245.3 | 7.6 | -3.7 | -2.9 | 2.417", "17.5 | 44.3 | 320.4 | 9.0 | -4.0 | -3.4 | 2.447", "20.0 | 46.4 | 399.3 | 10.4 | -4.3 | -3.9 | 2.476", "22.5 | 47.8 | 480.4 | 11.7 | -4.6 | -4.4 | 2.506", "25.0 | 48.5 | 562.8 | 13.4 | -4.7 | -4.8 | 2.54", "27.5 | 48.9 | 646.1 | 15.3 | -4.6 | -5.3 | 2.576", "30.0 | 49.5 | 729.8 | 17.1 | -4.5 | -5.7 | 2.61", "32.5 | 49.3 | 813.4 | 19.1 | -4.4 | -6.0 | 2.647", "35.0 | 48.9 | 896.2 | 21.2 | -4.2 | -6.3 | 2.684", "37.5 | 48.2 | 977.9 | 23.3 | -4.1 | -6.5 | 2.721"]}, "tests_of_stability_r2SCAN": {"columns": ["strain_percent", "lowest_phonon", "stiffness_of_the_softest_long_wave_GPa"], "rows": ["22.5 | 0.57 THz at q = (0.5, -0.5, 0) | 0.4"]}, "path_PBEsol_strain_percent_and_stress_GPa": "0.0 0.01; 1.0 3.35; 2.5 8.31; 5.0 16.2; 7.5 23.7; 10.0 30.8; 12.5 37.1; 15.0 42.2; 17.5 45.8; 20.0 48.2; 22.5 50.1; 25.0 51.5; 27.5 52.1; 30.0 52.7; 32.5 52.8; 35.0 52.2; 37.5 51.4", "path_RPBE_strain_percent_and_stress_GPa": "0.0 0.0; 1.0 3.08; 2.5 7.61; 5.0 14.8; 7.5 21.4; 10.0 27.6; 12.5 32.9; 15.0 37.0; 17.5 39.7; 20.0 41.5; 22.5 42.7; 25.0 43.3; 27.5 43.6; 30.0 43.6; 32.5 43.2; 35.0 42.5", "at_the_highest_stress_r2SCAN": {"space_group": "C2/m (12)", "stresses_xx_yy_zz_yz_xz_xy_GPa_tension_positive": [0.01, 0.02, 49.5, -0.03, 0.0, 0.0], "bonds_in_the_cell_with_their_lengths_unstrained_and_here_ang": ["4 Zr–N: 2.29 to 2.61", "2 Zr–N: 2.29 to 2.19"], "structure": {"cell_ang": [[-1.548, -1.53, 2.826], [1.548, -1.53, 2.826], [0.0, 1.02, 4.078]], "atoms_ang": ["Zr 0.000 0.000 0.000", "N 0.000 -1.020 4.865"]}}, "run_times": ["r²SCAN relaxation of the crystal, in VASP (2 atoms): 193 s on 16 vCPUs (AMD EPYC).", "r²SCAN relaxations along the path, in VASP, 2 runs (2 atoms): 966 to 1,248 s each on 16 vCPUs (AMD EPYC).", "r²SCAN single point at the peak, and a trial of moments, in VASP (2 atoms): 408 s on 16 vCPUs (AMD EPYC).", "r²SCAN phonons and stiffness of the unstrained crystal, in VASP (32 atoms): 1,596 s on 32 vCPUs (AMD EPYC).", "r²SCAN phonons and stiffness of the strained crystal, in VASP (32 atoms): 4,479 s on 32 vCPUs (AMD EPYC).", "PBEsol relaxation of the crystal, in VASP (2 atoms): 30 s on 16 vCPUs (AMD EPYC).", "PBEsol relaxations along the path, in VASP (2 atoms): 936 s on 16 vCPUs (Intel Xeon).", "RPBE relaxation of the crystal, in VASP (2 atoms): 33 s on 16 vCPUs (AMD EPYC).", "RPBE relaxations along the path, in VASP (2 atoms): 987 s on 16 vCPUs (AMD EPYC)."]}